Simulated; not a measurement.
{"formula": "Ba3CeScS6", "space_group": "R-3c", "property": "band gap", "method": {"name": "HSE06, without phonons or spin–orbit coupling", "program": "dft", "known_error": "We have no test on such magnets, and in our tests on 44 magnetic insulators of 3d metals HSE06 missed the measured gap by 0.7 eV on average."}, "notes": ["Whether the gap is direct is judged in the zone of the magnetic cell, which is twice as large as the crystal's primitive cell and folds its bands.", "The remaining notes are on the crystal's structure and ground state.", "r²SCAN leaves the 4f electron of trivalent Ce at the Fermi level, which can make an insulator a metal. A partly filled 4f shell has several states in r²SCAN, and a calculation can end in one that is up to 0.1 eV per atom above the lowest.", "r²SCAN+rVV10 can choose the wrong magnetic order, or give one to a crystal that really has none."], "values": {"band_gap_eV": 2.71, "gap_type": "indirect", "least_direct_gap_eV": 2.75}, "structure": {"cell": {"a": 12.092, "c": 14.082}, "sites": [["Ba", "18e", 0.3754, 0, 0.25], ["Ce", "6a", 0, 0, 0.25], ["Sc", "6b", 0, 0, 0], ["S", "36f", 0.0242, 0.1821, 0.3885]], "relaxed_in": "r²SCAN+rVV10", "starting_structure": "a guess, made by putting other elements into another crystal's structure, and relaxing or resizing it with learned potentials"}, "ground_state": {"method": "r²SCAN+rVV10", "program": "dft", "energy_above_hull_meV_per_atom": 0, "band_gap_eV": 0.68, "magnetic_order": "antiferromagnetic"}, "run_times": {"this_property": ["HSE06 single point with band energies (44 atoms, 4 k-points, bands at 7 k-points, spin-polarised): 35 min on 32 vCPUs (Intel Xeon)."]}}